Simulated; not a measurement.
{"material": "Ia-3 Tm₂O₃(110) on Pm-3m Sr₃BiN(110)", "family": "junctions of semiconductors and insulators", "design": {"substrate": "Sr3BiN", "film": "Tm2O3", "fit": 1}, "method": "One abrupt interface between two stoichiometric slabs in vacuum, at 0 K, with the film strained to the substrate. Indices are on the axes of each space group's standard setting. Each crystal was relaxed beforehand in r²SCAN+rVV10 in VASP. The learned potential PET-MAD ranked its faces and endings, and with D3 chose the arrangement, and but for magnetic metals and some other magnets set the film's thinning and inner displacements and each slab's far face, which DFT holds as they are. r²SCAN+rVV10 in our DFT code (PAW, 480 eV, dipole correction) relaxed up to 6 Å on each side of the interface, and the same atoms of each slab alone, for up to three pairs of endings. The values are those of the pair with the highest work of separation less the cost of its two cuts, which is the potential's less what the bare slabs gain in DFT. Band edges are those of the unstrained bulk crystals in HSE06, plus any spin–orbit shift, lined up by the atoms' potentials in each slab's middle, and followed to the interface along any field there. The spin–orbit shifts of Sr₃BiN are HSE06's own, on that build. They're how far the whole zone's edges move, against the mean potential, when the coupling is turned on. The spin–orbit shifts of Tm₂O₃ are from r²SCAN in VASP.", "check_against_measurements": {"summary": "The valence offsets were compared with published measurements on 103 pairs, whatever face was measured, and the conduction offsets on 40, many of them derived from measured gaps. They were 0.91 and 0.93 eV off (root mean square). Half of the valence offsets were within 0.38 eV, but 19 missed by over 1 eV, and the worst by 3.9 eV. Sorted afterwards, those with a face that is said to be made neutral by a partly filled plane, or with a warning of a field, did no better than predicting no change, and those with a gap of over 6 eV were about 1.2 eV off. The work and the dipole are unchecked. About a fifth of the library was added after this comparison: most of its magnets, ordered alloys and semimetals, every crystal of over 24 atoms, and those with Pr, Nd or a noble gas.", "properties": {"valence offset": {"bar": "missed, with a mean error in a change of 0.92 eV, against a bar of 0.35 and 1.76 for predicting no change", "least_change_taken_as_resolved": "0.95 eV"}, "conduction offset": {"bar": "missed, with a mean error in a change of 0.70 eV, against a bar of 0.35 and 1.42 for predicting no change", "least_change_taken_as_resolved": "0.95 eV"}}}, "known_limit": "Where our DFT code holds a lanthanide's 4f shell in the core, it uses pslibrary's PAW files with an added f projector. That projector was set by agreement with VASP, so a repeat in VASP isn't wholly independent.", "warnings": ["The 4f electrons of Tm are held in the core, as for a trivalent atom, by pslibrary's PAW files with an added f projector that was set by agreement with VASP.", "Only those faces of Tm₂O₃ that have small cells were tried, so it may have one of lower energy.", "Nothing tests how far the two crystals would react in time, or whether this interface could be grown. Other faces, endings or oxygen contents can give very different values."], "caution": "Some of these results are doubtful; see the notes after them.", "substrate": {"formula": "Sr3BiN", "space_group": "Pm-3m", "lattice_lengths_A": [5.209, 5.209, 5.209], "face": "(110)", "cells_in_the_ending": 1, "outer_planes_before_relaxing": "Sr, SrBiN at 1.8 Å (the cut goes through a plane of Sr₂, and leaves it partly filled, with Sr)", "on_the_relaxed_bare_face": "each element's outermost atom lies at a depth of 0.0 Å for Sr, 1.4 Å for N and 1.5 Å for Bi", "hse06_gap_eV": 0.58, "r2scan_rvv10_gap_without_spin_orbit_coupling_eV": 0.55, "spin_orbit_coupling_included": true, "bare_ionisation_energy_eV": 1.77, "bare_electron_affinity_eV": 1.19}, "film": {"formula": "Tm2O3", "space_group": "Ia-3", "lattice_lengths_A": null, "face": "(110)", "cells_in_the_ending": 1, "outer_planes_before_relaxing": "Tm₃O₃, TmO₃ at 0.4 Å, TmO₃ at 1.9 Å, Tm₃O₂ at 2.2 Å", "on_the_relaxed_bare_face": "each element's outermost atom lies at a depth of 0.0 Å for O and 0.1 Å for Tm", "note": "The lattice lengths are the unstrained crystal's, and the bare levels the strained film's.", "hse06_gap_eV": 5.64, "r2scan_rvv10_gap_without_spin_orbit_coupling_eV": 4.57, "spin_orbit_coupling_included": true, "bare_ionisation_energy_eV": 6.03, "bare_electron_affinity_eV": 0.39}, "fit": null, "values": {"valence_offset_eV": -4.48, "conduction_offset_eV": 0.58, "work_of_separation_J_per_m2": 0.95, "shortest_distance_across_A": 2.39, "interface_dipole_eV": -0.22, "alignment": "straddling (type I), with the lower conduction edge in Sr₃BiN and the higher valence edge in Sr₃BiN"}, "standard_errors": {"work_of_separation_J_per_m2": 0.02, "interface_dipole_eV": 0.1, "shortest_distance_across_A": 0.02}, "definitions": {"valence_offset_eV": "The film's valence edge less the substrate's.", "conduction_offset_eV": "The film's conduction edge less the substrate's.", "work_of_separation_J_per_m2": "The energy to part the interface into two relaxed slabs, with the film still strained.", "shortest_distance_across_A": "The shortest distance between an atom of the substrate and one of the film.", "interface_dipole_eV": "How far joining raises the film's levels against the substrate's, from where a common vacuum level puts them.", "standard_errors": "Rough allowances for tied endings, a field in a slab, charge in r²SCAN's bands or a semimetal's gap on the k-mesh. They aren't statistical, and leave out the method's own error."}, "search": ["the learned potential PET-MAD, with D3's dispersion, relaxed 32 placings of 2 pairs of endings, and has a work of separation of 1.03 J/m² for this one", "Sr₃BiN ends, before relaxing and in one cell of its face, in Sr, SrBiN at 1.8 Å (the cut goes through a plane of Sr₂, and leaves it partly filled, with Sr)", "Tm₂O₃ ends, before relaxing and in one cell of its face, in Tm₃O₃, TmO₃ at 0.4 Å, TmO₃ at 1.9 Å, Tm₃O₂ at 2.2 Å", "the potential has no spin, and was given Y in place of Tm"], "other_endings": ["in the same DFT with Tm₂O₃ ending in TmO₃, Tm₃O₂ at 0.4 Å, O at 0.6 Å, Tm₃O₃ at 2.0 Å, which ranks 0.04 J/m² behind: valence offset −4.48 eV, conduction offset +0.58 eV, dipole −0.02 eV and work of separation 0.91 J/m², with a bare ionisation energy of 6.23 eV for Tm₂O₃ and O–Sr nearest across (its joined cell's furthest atom, of Sr, moved 0.70 Å)", "another pair of endings ties with the first, in this ranking or in the potential's alone, so its values could have come first"], "bonding": "shortest distance across 2.39 Å (O–Sr, the film's atom first); contacts within 1.17 times their covalent radii and 0.7 Å of both atoms' shortest: O–Sr 5.2 per nm² at 2.39–2.78 Å, Tm–Bi 2.6 per nm² at 3.44–3.47 Å, Tm–Sr 2.6 per nm² at 3.47–3.57 Å", "structure": {"cell_A": [[5.209, 7.367, 0.0], [-5.209, 7.367, 0.0], [0.0, 0.0, 53.76]], "symbols": "Sr Sr Bi N Sr Sr Sr Bi N Sr Sr Sr Bi N Sr Sr Sr Bi N Sr Sr Sr Bi N Sr Sr Sr Bi N Sr Sr Sr Bi N Sr Sr Sr Bi N Sr Sr Sr Bi N Sr Sr Sr Bi N Sr Sr Sr Bi N Sr Sr Sr Bi N Sr O Tm O O Tm Tm O O Tm O Tm O O O Tm Tm O O O Tm O Tm O O Tm Tm O O Tm O Tm O O O Tm Tm O O O Tm O Tm O O Tm Tm O O Tm O Tm O O O Tm Tm O O O Tm O Tm O O Tm Tm O O Tm O Tm O O O Tm Tm O O O Tm O Tm O O Tm Tm O O Tm O Tm O O O Tm Tm O O O Tm", "substrate_atoms": 60, "positions_from_the_learned_potential_A": [[-2.6, 9.46, 6.75], [0.0, 14.51, 8.07], [0.0, 3.57, 8.28], [-2.61, 7.58, 8.14], [2.61, 5.4, 9.8], [-2.6, 9.08, 10.15], [0.0, 3.68, 11.83], [0.0, 0.0, 11.83], [2.6, 3.68, 11.83], [-2.6, 9.21, 13.67], [2.6, 5.53, 13.67], [0.0, 0.0, 15.51], [0.0, 3.68, 15.51], [-2.6, 7.37, 15.51], [2.6, 5.53, 17.36], [-2.6, 9.21, 17.36], [0.0, 3.68, 19.2], [0.0, 0.0, 19.2], [2.6, 3.68, 19.2], [-2.6, 9.21, 21.04], [2.6, 5.53, 21.04], [0.0, 0.1, 22.87], [-0.01, 3.67, 22.81], [-2.61, 7.37, 22.84], [2.77, 5.38, 24.53], [-2.52, 9.08, 24.91], [-0.01, 3.55, 26.25], [-5.12, 7.36, 26.39], [2.53, 3.83, 26.52], [2.8, 5.82, 27.84], [2.6, 9.46, 6.75], [0.0, 7.15, 8.07], [0.0, 10.94, 8.28], [2.6, 7.58, 8.14], [-2.6, 5.4, 9.8], [2.61, 9.08, 10.15], [0.0, 11.05, 11.83], [0.0, 7.37, 11.83], [2.6, 11.05, 11.83], [2.6, 9.21, 13.67], [-2.6, 5.53, 13.67], [0.0, 7.37, 15.51], [0.0, 11.05, 15.51], [2.6, 7.37, 15.51], [-2.6, 5.53, 17.36], [2.6, 9.21, 17.36], [0.0, 11.05, 19.2], [0.0, 7.37, 19.2], [2.6, 11.05, 19.2], [2.6, 9.21, 21.04], [-2.6, 5.53, 21.04], [0.0, 7.33, 22.9], [-0.01, 10.96, 22.8], [2.61, 7.35, 22.83], [-2.84, 5.38, 24.6], [2.56, 9.12, 24.9], [-0.0, 10.57, 27.05], [0.13, 7.25, 26.38], [-2.66, 3.82, 26.53], [-2.32, 5.78, 28.01], [-0.67, 11.4, 47.01], [3.28, 9.16, 46.85], [4.73, 7.54, 46.96], [-1.21, 7.77, 46.81], [3.28, 5.76, 46.66], [-1.91, 5.79, 46.61], [2.4, 11.16, 46.78], [1.77, 4.14, 46.44], [-1.96, 9.77, 46.46], [1.94, 7.62, 46.39], [0.69, 11.5, 45.28], [-0.52, 5.57, 45.02], [-0.98, 2.19, 44.98], [-3.29, 6.07, 45.0], [-4.89, 7.63, 44.89], [0.3, 7.65, 44.94], [-3.32, 9.17, 44.72], [-0.94, 13.06, 44.72], [-0.52, 9.71, 44.73], [0.67, 3.73, 44.61], [1.87, 7.7, 43.3], [-1.99, 5.55, 43.18], [1.73, 11.15, 43.23], [2.22, 4.1, 43.03], [-1.96, 9.47, 42.96], [3.23, 9.47, 42.96], [-0.94, 7.48, 42.89], [4.74, 7.78, 42.75], [3.26, 6.02, 42.74], [-0.63, 3.89, 42.64], [0.64, 7.88, 41.3], [-3.46, 9.23, 41.24], [-3.01, 5.88, 41.22], [-0.62, 9.79, 41.14], [0.97, 11.31, 41.07], [0.98, 3.94, 41.07], [-0.62, 12.83, 40.99], [2.22, 9.39, 40.91], [1.76, 6.02, 40.91], [-4.58, 7.39, 40.83], [-0.62, 4.04, 39.56], [-1.98, 9.23, 39.48], [-0.5, 7.47, 39.48], [4.25, 7.79, 39.33], [-1.97, 5.79, 39.25], [3.24, 5.79, 39.25], [2.22, 3.8, 39.16], [1.77, 11.49, 39.01], [3.25, 9.73, 39.0], [-3.32, 7.55, 38.92], [0.64, 4.2, 37.66], [-0.49, 12.93, 37.58], [-0.95, 9.57, 37.58], [1.89, 6.13, 37.5], [0.3, 7.65, 37.42], [-4.92, 7.65, 37.42], [1.89, 9.16, 37.35], [-0.93, 5.71, 37.26], [-0.49, 2.36, 37.25], [0.63, 11.08, 37.19], [-3.32, 7.72, 35.92], [3.24, 5.55, 35.83], [1.78, 3.78, 35.84], [2.22, 11.48, 35.69], [3.24, 9.48, 35.6], [-1.97, 9.48, 35.6], [4.25, 7.48, 35.51], [-0.51, 7.81, 35.36], [-1.97, 6.04, 35.36], [-0.62, 11.24, 35.28], [-4.58, 7.86, 33.93], [1.76, 9.24, 33.84], [2.19, 5.92, 33.85], [-0.63, 2.43, 33.77], [0.96, 3.96, 33.74], [0.97, 11.33, 33.76], [-0.64, 5.51, 33.57], [-2.97, 9.39, 33.51], [-3.43, 6.03, 33.51], [0.59, 7.42, 33.46], [-0.66, 11.39, 32.18], [3.24, 9.26, 32.05], [4.7, 7.47, 32.03], [-0.92, 7.8, 31.76], [3.2, 5.82, 31.84], [-1.99, 5.79, 31.76], [2.2, 11.18, 31.79], [1.68, 4.14, 31.59], [-2.04, 9.69, 31.53], [1.85, 7.57, 31.35], [0.55, 11.6, 30.39], [-0.52, 5.6, 29.88], [-0.97, 2.22, 30.12], [-3.47, 6.08, 30.11], [0.21, 0.29, 29.87], [0.27, 7.7, 29.91], [-3.42, 9.17, 29.98], [-1.09, 13.04, 29.81], [-0.22, 9.78, 29.56], [0.56, 3.61, 29.84]], "relaxed_positions_A": [[-2.6, 9.46, 6.75], [0.0, 14.51, 8.07], [0.0, 3.57, 8.28], [-2.61, 7.58, 8.14], [2.61, 5.4, 9.8], [-2.6, 9.08, 10.15], [0.0, 3.68, 11.83], [0.0, 0.0, 11.83], [2.6, 3.68, 11.83], [-2.6, 9.21, 13.67], [2.6, 5.53, 13.67], [0.0, 0.0, 15.51], [0.0, 3.68, 15.51], [-2.6, 7.37, 15.51], [2.6, 5.53, 17.36], [-2.6, 9.21, 17.36], [0.0, 3.68, 19.2], [0.0, 0.0, 19.2], [2.6, 3.68, 19.2], [-2.6, 9.21, 21.04], [2.6, 5.53, 21.04], [-0.02, 0.11, 22.86], [-0.01, 3.68, 22.84], [-2.62, 7.38, 22.91], [2.73, 5.39, 24.57], [-2.55, 9.07, 24.88], [-0.05, 3.58, 26.26], [-5.12, 7.39, 26.43], [2.47, 3.9, 26.64], [2.78, 5.92, 27.89], [2.6, 9.46, 6.75], [0.0, 7.15, 8.07], [0.0, 10.94, 8.28], [2.6, 7.58, 8.14], [-2.6, 5.4, 9.8], [2.61, 9.08, 10.15], [0.0, 11.05, 11.83], [0.0, 7.37, 11.83], [2.6, 11.05, 11.83], [2.6, 9.21, 13.67], [-2.6, 5.53, 13.67], [0.0, 7.37, 15.51], [0.0, 11.05, 15.51], [2.6, 7.37, 15.51], [-2.6, 5.53, 17.36], [2.6, 9.21, 17.36], [0.0, 11.05, 19.2], [0.0, 7.37, 19.2], [2.6, 11.05, 19.2], [2.6, 9.21, 21.04], [-2.6, 5.53, 21.04], [-0.01, 7.33, 22.9], [-0.03, 10.97, 22.84], [2.61, 7.36, 22.89], [-2.88, 5.38, 24.6], [2.53, 9.11, 24.9], [-0.09, 10.62, 27.05], [0.11, 7.3, 26.42], [-2.7, 3.86, 26.56], [-2.31, 5.8, 27.99], [-0.61, 11.37, 46.73], [3.33, 9.13, 46.56], [4.78, 7.51, 46.68], [-1.15, 7.74, 46.52], [3.33, 5.73, 46.38], [-1.86, 5.76, 46.32], [2.46, 11.13, 46.49], [1.83, 4.11, 46.16], [-1.9, 9.74, 46.17], [1.99, 7.59, 46.11], [0.75, 11.47, 45.0], [-0.46, 5.54, 44.73], [-0.92, 2.16, 44.69], [-3.24, 6.04, 44.72], [-4.84, 7.6, 44.6], [0.36, 7.62, 44.66], [-3.26, 9.14, 44.44], [-0.88, 13.03, 44.43], [-0.47, 9.68, 44.45], [0.73, 3.7, 44.33], [1.93, 7.67, 43.02], [-1.94, 5.52, 42.9], [1.78, 11.12, 42.95], [2.28, 4.07, 42.75], [-1.9, 9.44, 42.68], [3.29, 9.44, 42.67], [-0.89, 7.45, 42.6], [4.79, 7.75, 42.46], [3.32, 5.99, 42.45], [-0.57, 3.86, 42.35], [0.7, 7.85, 41.02], [-3.4, 9.2, 40.95], [-2.95, 5.85, 40.94], [-0.56, 9.76, 40.86], [1.03, 11.28, 40.78], [1.03, 3.91, 40.79], [-0.56, 12.8, 40.71], [2.28, 9.36, 40.62], [1.82, 5.99, 40.62], [-4.53, 7.36, 40.54], [-0.56, 4.01, 39.28], [-1.93, 9.2, 39.2], [-0.45, 7.44, 39.19], [4.31, 7.76, 39.05], [-1.91, 5.76, 38.96], [3.29, 5.76, 38.96], [2.28, 3.77, 38.87], [1.83, 11.46, 38.73], [3.31, 9.7, 38.72], [-3.27, 7.52, 38.64], [0.7, 4.17, 37.38], [-0.44, 12.9, 37.3], [-0.89, 9.54, 37.3], [1.94, 6.1, 37.21], [0.36, 7.62, 37.14], [-4.86, 7.62, 37.13], [1.95, 9.14, 37.06], [-0.88, 5.68, 36.98], [-0.43, 2.33, 36.97], [0.68, 11.05, 36.9], [-3.26, 7.69, 35.63], [3.29, 5.52, 35.55], [1.84, 3.75, 35.55], [2.28, 11.45, 35.4], [3.29, 9.45, 35.31], [-1.91, 9.45, 35.31], [4.31, 7.45, 35.22], [-0.46, 7.78, 35.08], [-1.91, 6.01, 35.08], [-0.57, 11.21, 34.99], [-4.51, 7.86, 33.71], [1.81, 9.19, 33.66], [2.22, 5.88, 33.67], [-0.57, 2.41, 33.57], [1.02, 3.92, 33.51], [1.06, 11.3, 33.54], [-0.56, 5.46, 33.41], [-2.92, 9.38, 33.32], [-3.38, 6.01, 33.34], [0.66, 7.37, 33.25], [-0.58, 11.42, 32.05], [3.28, 9.21, 31.89], [4.7, 7.44, 31.94], [-0.9, 7.75, 31.68], [3.27, 5.8, 31.71], [-1.91, 5.73, 31.61], [2.27, 11.14, 31.65], [1.81, 4.11, 31.45], [-1.92, 9.68, 31.38], [1.9, 7.52, 31.22], [0.6, 11.61, 30.3], [-0.43, 5.54, 29.9], [-0.83, 2.21, 30.1], [-3.43, 6.08, 30.11], [0.29, 0.27, 29.85], [0.26, 7.66, 29.87], [-3.37, 9.12, 29.98], [-0.98, 13.03, 29.76], [-0.23, 9.74, 29.68], [0.67, 3.56, 29.76]], "largest_force_eV_per_A": 0.123}, "notes_on_the_results": {"warnings": ["Sr₃BiN's bare levels, and so the dipole, are those of its partly filled plane, and may be far from a real surface's. So may the line-up, where the crystals hardly bond.", "The comparison with measurements had no search of the whole zone, and took every spin–orbit shift from r²SCAN, so it doesn't test how the edges of Sr₃BiN are found here."], "why_null": "Values of lattice_lengths_A and fit that aren't known to be sound are left out."}, "run_times": ["structure search with the learned potential PET-MAD and D3 (160 atoms): 264 s on 16 vCPUs (Intel Xeon).", "r²SCAN+rVV10 potentials and edges of a bulk crystal in our DFT code, 2 runs (5 to 40 atoms): 5 to 13 s each on 16 vCPUs (AMD EPYC).", "HSE06 band edges of a bulk crystal in our DFT code (5 atoms): 6 s on 16 vCPUs (AMD EPYC).", "HSE06 band edges of a bulk crystal in our DFT code (40 atoms): 82 s on 60 vCPUs (AMD EPYC).", "r²SCAN+rVV10 relaxation of a slab in our DFT code (160 atoms): 1,075 s on 16 vCPUs (AMD EPYC).", "r²SCAN+rVV10 single point of a slab in our DFT code, 2 runs (160 atoms): 206 to 322 s each on 60 vCPUs (AMD EPYC, Intel Xeon).", "r²SCAN+rVV10 relaxation of a slab in our DFT code, 4 runs (60 to 160 atoms): 72 to 1,038 s each on 16 vCPUs (AMD EPYC).", "r²SCAN+rVV10 single point of a slab in our DFT code, 3 runs (60 to 100 atoms): 107 to 127 s each on 16 vCPUs (AMD EPYC).", "HSE06 band edges of Sr₃BiN, at listed points and over the zone, in our DFT code (5 atoms): 8 s on 16 vCPUs (AMD EPYC).", "HSE06 band edges of Sr₃BiN over the zone, without and with spin–orbit coupling, each started from r²SCAN, in our DFT code (5 atoms): 65 s on 16 vCPUs (Intel Xeon).", "HSE06 band edges of Tm₂O₃, at listed points and over the zone, in our DFT code (40 atoms): 32 s on 16 vCPUs (Intel Xeon)."]}